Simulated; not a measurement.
{"formula": "La3Cd2Sb3O14", "space_group": "R-3m", "property": "band gap", "method": {"name": "HSE06, without phonons or spin–orbit coupling, but for the values that name the coupling", "program": "dft", "known_error": "In our tests on 31 oxides and halides of Zn, Cd, Ga, In, Ge, Sn or Sb, HSE06's gap was nearly always narrower than the measured one, by 0.55 eV on average."}, "notes": ["The change that spin–orbit coupling makes to the gap is from HSE06 made self-consistent with it."], "values": {"band_gap_eV": 3.7, "gap_type": "direct", "valence_top_at": "Γ", "conduction_bottom_at": "Γ", "least_direct_gap_eV": 3.7, "band_gap_with_spin_orbit_eV": 3.69, "least_direct_gap_with_spin_orbit_eV": 3.69}, "structure": {"cell": {"a": 7.631, "c": 17.996}, "sites": [["La", "9d", 0.5, 0, 0.5], ["Cd", "3a", 0, 0, 0], ["Cd", "3b", 0, 0, 0.5], ["Sb", "9e", 0.5, 0, 0], ["O", "6c", 0, 0, 0.1178], ["O", "18h", 0.1303, 0.8697, 0.6824], ["O", "18h", 0.1531, 0.8469, 0.441]], "relaxed_in": "r²SCAN", "starting_structure": "a guess, made by putting other elements into another crystal's structure, and relaxing or resizing it with learned potentials"}, "ground_state": {"method": "r²SCAN", "program": "dft", "energy_above_hull_meV_per_atom": 0, "band_gap_eV": 2.74, "band_gap_with_spin_orbit_eV": 2.73, "magnetic_order": "none"}, "run_times": {"this_property": ["HSE06 single point with band energies (22 atoms, 3×3×3 k-mesh, bands at 2 k-points): 31 s on 16 vCPUs (Intel Xeon).", "HSE06 single point (22 atoms, 16 k-points): 13 s on 16 vCPUs (Intel Xeon).", "HSE06+SOC single point (22 atoms, 16 k-points): 96 s on 16 vCPUs (Intel Xeon).", "Together these used 37 vCPU-minutes."]}}